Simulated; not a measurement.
{"series": "Adsorption of HCl on bare TiO₂ and SrTiO₃", "what_changes": "the form and face", "about": "These values are gathered from the members' own records, and the series may have further members that aren't given here. A pair of members is compared in the methods that have both. The methods disagree on it if two put it in opposite orders, each by more than any stated margin, and it's otherwise too close to tell if one is within that margin. Signs are counted likewise. A percentage is null where the mean size is within the margin. Agreement between methods doesn't show that they're right.", "quantities": [{"quantity": "adsorption energy, in eV", "methods_and_checks": ["Plane-wave PAW DFT, with one adsorbate in a periodic slab's cell. A learned potential proposed the poses, r²SCAN+rVV10 relaxed the best, and the other functionals took its lowest structure, which they relaxed again on metals and left as it was elsewhere, so another form may be lower in them. Each value is for the lowest structure found in which the adsorbate stays whole, counted from the clean slab and the free adsorbate, and is negative for binding. A member that reacted in every start, or in effect in its lowest structure, is missing. Reactions weren't searched for and no barrier was calculated, so a member with no remark on a lower product may be only metastable too. Members can also differ in their cell, as each one's coverage shows, and unlike surfaces in their slab's thickness and in how fully they're ended."], "members": [{"member": "bare anatase TiO₂(101)", "note": "0.9 per nm²; Cl bonded to the surface's Ti at 2.85 Å, hydrogen-bonded; its class is unchecked against measurements", "r²SCAN+rVV10": -0.59, "rev-vdW-DF2": -0.49, "RPBE-D3": -0.44, "HSE06-D3": -0.57, "ωB97M-V": -0.53}, {"member": "bare anatase TiO₂(001)", "note": "0.8 per nm²; Cl bonded to the surface's Ti at 2.62 Å, with 1 Ti–O bond of the slab opened; counted from a metastable form of the clean slab; the search also met a lower product of a reaction, at -2.29 eV in r²SCAN+rVV10; its class is unchecked against measurements", "r²SCAN+rVV10": -0.43, "rev-vdW-DF2": -0.36, "RPBE-D3": -0.34, "HSE06-D3": -0.55, "ωB97M-V": -0.45}, {"member": "bare tetragonal SrTiO₃(001), TiO₂-ended", "note": "0.8 per nm²; no bond to the surface; the search also met a lower product of a reaction, at -1.91 eV in r²SCAN+rVV10; its class is unchecked against measurements", "r²SCAN+rVV10": -0.2, "rev-vdW-DF2": -0.16, "RPBE-D3": -0.2, "HSE06-D3": -0.24, "ωB97M-V": -0.2}, {"member": "bare tetragonal SrTiO₃(001), SrO-ended", "note": "0.8 per nm²; Cl partly bonded to the surface's Sr at 3.37 Å; the search also met a lower product of a reaction, at -2.70 eV in r²SCAN+rVV10; its class is unchecked against measurements", "r²SCAN+rVV10": -0.31, "rev-vdW-DF2": -0.26, "RPBE-D3": -0.22, "HSE06-D3": -0.34, "ωB97M-V": -0.28}], "agreement": {"margin": 0.05, "all methods": {"on_each_member's_sign": {"agree": 4, "disagree": 0}, "on_each_pair's_order": {"agree": 4, "disagree": 0, "too_close_to_tell": 2}}, "rev-vdW-DF2 against r²SCAN+rVV10": {"on_each_member's_sign": {"agree": 4, "disagree": 0}, "on_each_pair's_order": {"agree": 6, "disagree": 0}, "mean_difference": 0.065, "mean_absolute_difference_as_percent_of_the_mean_size": 17.0, "mean_absolute_difference_in_changes_between_members_as_percent_of_their_mean_size": 15.5}, "RPBE-D3 against r²SCAN+rVV10": {"on_each_member's_sign": {"agree": 4, "disagree": 0}, "on_each_pair's_order": {"agree": 5, "disagree": 0, "too_close_to_tell": 1}, "mean_difference": 0.0825, "mean_absolute_difference_as_percent_of_the_mean_size": 21.6, "mean_absolute_difference_in_changes_between_members_as_percent_of_their_mean_size": 34.9}, "HSE06-D3 against r²SCAN+rVV10": {"on_each_member's_sign": {"agree": 4, "disagree": 0}, "on_each_pair's_order": {"agree": 5, "disagree": 0, "too_close_to_tell": 1}, "mean_difference": -0.0425, "mean_absolute_difference_as_percent_of_the_mean_size": 13.7, "mean_absolute_difference_in_changes_between_members_as_percent_of_their_mean_size": 33.3}, "ωB97M-V against r²SCAN+rVV10": {"on_each_member's_sign": {"agree": 4, "disagree": 0}, "on_each_pair's_order": {"agree": 6, "disagree": 0}, "mean_difference": 0.0175, "mean_absolute_difference_as_percent_of_the_mean_size": 7.2, "mean_absolute_difference_in_changes_between_members_as_percent_of_their_mean_size": 20.9}}}]}